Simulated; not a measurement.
{"material": "Ia-3d Y₃Al₅O₁₂(100) on Pnma Ba₅P₄(010)", "family": "junctions of semiconductors and insulators", "design": {"substrate": "Ba5P4", "film": "Y3Al5O12", "fit": 1}, "method": "Our DFT code. r²SCAN+rVV10 with PAW at 480 eV and a dipole correction, on two stoichiometric slabs that meet at one interface, in vacuum. A metal's slab is about 12 Å thick, and another's about 18 to 22 Å, or less in the densest crystals. The learned potential PET-MAD, with D3, thins the strained film, relaxes each slab's far face, and searches the placings of a few stored endings. It moves a magnetic metal, and some other magnets, only as a whole, and those thin as a usual metal does. For up to three pairs of endings, DFT then relaxes up to 6 Å on each side of the interface, with the rest of the film rigid, and the same atoms of each slab alone. The values are those of the pair with the highest work of separation less the cost of its two cuts, which is the potential's less what the bare slabs gain in DFT. Band edges are the unstrained bulk crystals' in HSE06, plus spin–orbit shifts from r²SCAN in VASP where an element is as heavy as Cu (in a magnet, only with Se, Br, Te or I). They are lined up by the atoms' potentials in each slab's middle, and followed to the interface along any field there. Where a metal's carriers enter r²SCAN's own bands, they are read just behind the relaxed atoms. The crystals were relaxed once beforehand in VASP's r²SCAN+rVV10, and PET-MAD ranked their faces.", "check_against_measurements": {"summary": "The valence offsets were compared with published measurements on 103 pairs, whatever face was measured, and the conduction offsets on 40, many of them derived from measured gaps. They were 0.91 and 0.93 eV off (root mean square). Half of the valence offsets were within 0.38 eV, but 19 missed by over 1 eV, and the worst by 3.9 eV. Sorted afterwards, those with a face that is said to be made neutral by a partly filled plane, or with a warning of a field, did no better than predicting no change, and those with a gap of over 6 eV were about 1.2 eV off. The work and the dipole are unchecked. About a fifth of the library was added after this comparison: most of its magnets, ordered alloys and semimetals, every crystal of over 24 atoms, and those with Pr, Nd or a noble gas.", "properties": {"valence offset": {"bar": "missed, with a mean error in a change of 0.92 eV, against a bar of 0.35 and 1.76 for predicting no change", "least_change_taken_as_resolved": "0.95 eV"}, "conduction offset": {"bar": "missed, with a mean error in a change of 0.70 eV, against a bar of 0.35 and 1.42 for predicting no change", "least_change_taken_as_resolved": "0.95 eV"}}}, "no_result": "The band edges of bulk Ba₅P₄ couldn't be calculated, so no DFT was run on the interface. The electrons did not reach self-consistency.", "run_times": ["r²SCAN+rVV10 potentials and edges of a bulk crystal in our DFT code, 2 runs (36 to 80 atoms): 13 to 35 s each on 16 vCPUs (AMD EPYC, Intel Xeon).", "HSE06 band edges of a bulk crystal in our DFT code, 2 runs (36 to 80 atoms): 22 to 28 s each on 60 vCPUs (AMD EPYC).", "structure search with the learned potential PET-MAD and D3 (388 atoms): 2,079 s on 16 vCPUs (AMD EPYC)."]}